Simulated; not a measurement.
{"formula": "TlGdSiSe4", "space_group": "P2_1", "property": "Bader charges", "method": {"name": "r²SCAN+rVV10, with Bader's analysis of the density", "program": "our DFT code", "known_error": "In our tests on over 100 crystals, our DFT code's and VASP's mean charges of an element differed by 0.01 e in the median, and by about 0.3 e at most, in perchlorates, where our DFT code's match a calculation with all the electrons."}, "notes": ["A Bader charge is not an oxidation state: in a salt it's usually smaller, and in an alloy it also counts how the atoms share the space.", "Our own script averages the atoms' charges, and gives any maximum of the density on a bond between two like atoms of a non-metal or metalloid to those atoms.", "The values leave out spin–orbit coupling.", "The remaining notes are on the crystal's structure and ground state.", "The gap in r²SCAN+rVV10 is typically 20 to 30% too narrow, by our tests.", "With spin–orbit coupling a gap in r²SCAN+rVV10 is usually too narrow, so it needn't be nearer the real one than the gap without.", "r²SCAN+rVV10 can choose the wrong magnetic order, or give one to a crystal that really has none."], "caution": "The crystal's structure or ground state is in some doubt; see the notes after the results.", "structure": {"cell": {"a": 6.65, "b": 6.907, "c": 8.778, "beta": 108.32}, "sites": [["Tl", "2a", 0.2524, 0, 0.065], ["Gd", "2a", 0.2334, 0.9959, 0.5537], ["Si", "2a", 0.2153, 0.4606, 0.3182], ["Se", "2a", 0.0125, 0.732, 0.2863], ["Se", "2a", 0.0325, 0.7215, 0.7305], ["Se", "2a", 0.4107, 0.4581, 0.1509], ["Se", "2a", 0.4215, 0.4078, 0.5758]], "relaxed_in": "r²SCAN+rVV10", "starting_structure": "a guess, made by putting other elements into another crystal's structure, and relaxing or resizing it with learned potentials"}, "values": {"mean_charges_e": {"Tl": 0.64, "Gd": 1.88, "Si": 2.24, "Se": -1.19}, "mean_basin_volumes_Å3": {"Tl": 31.0, "Gd": 17.7, "Si": 7.7, "Se": 33.7}}, "ground_state": {"method": "r²SCAN+rVV10", "program": "our DFT code", "energy_above_hull_meV_per_atom": 0, "magnetic_order": "antiferromagnetic", "kind_of_order_is_decided_in_this_method": false}, "notes_on_the_results": {"notes": ["The remaining notes are on the crystal's structure and ground state.", "The magnetic order is undecided, since the lowest states are too close to rank with confidence.", "The gap depends on the order: in r²SCAN+rVV10 and on the same k-points, another state, with a net moment of 7.0 μB per formula unit, has a gap that is 0.06 eV narrower."]}, "run_times": {"this_property": ["Our DFT code, r²SCAN+rVV10 single point with Bader charges (14 atoms, 96 k-points, spin-polarised): 98 s on 16 vCPUs (AMD EPYC)."]}}